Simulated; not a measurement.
{"material": "amorphous Si₅₁Mg₄₂Ti₇ oxynitride with 9% N", "family": "silicate, aluminate and oxynitride glasses", "design": {"Al": 0, "Mg": 42, "Sr": 0, "La": 0, "Y": 0, "Sc": 0, "Ta": 0, "Ti": 7, "nitrogen": 9}, "nominal_atomic_percent": {"Si": 20.3, "Mg": 16.72, "Ti": 2.79, "O": 54.77, "N": 5.42}, "method": "One small cell of this glass, which a learned potential quenched from the melt. r²SCAN in the DFT code relaxed the atoms without spin, in a cell whose volume the potential had set, and HSE06 was run on the result. A gap lies between a cell's highest filled and lowest empty levels at Γ, so tail and defect states count. The formation energy is from the elements' crystals and O₂ and N₂ molecules, with no correction. The quench is many orders of magnitude faster than any real melt's, and the glass has no hydrogen or pores, so a deposited film may be denser or lighter. This composition may crystallise, unmix or lose nitrogen when it is really melted.", "check_against_measurements": "None of these values has been checked against measurements.", "atoms_in_the_cell": {"Mg": 13, "N": 4, "O": 43, "Si": 16, "Ti": 2}, "shows_crystalline_order": false, "formation_energy_ev_per_atom": -2.747, "r2scan_gap_ev": 3.201, "hse06_gap_ev": 4.407, "relaxation": {"converged": true, "steps": 8, "energy_change_ev": -0.089, "largest_force_left_ev_per_angstrom": 0.026}, "structure_from_the_learned_potential": {"cubic_cell_side_angstrom": 9.956, "positions_angstrom": {"Mg": [[9.329, 9.061, 0.93], [8.358, 8.474, 3.778], [3.583, 3.009, 3.949], [1.718, 2.89, 0.883], [2.253, 3.205, 7.495], [3.295, 8.184, 6.554], [8.737, 3.656, 6.959], [5.032, 4.894, 6.593], [8.609, 0.65, 7.754], [1.895, 7.595, 2.344], [0.116, 5.236, 0.357], [0.413, 6.153, 4.756], [4.977, 8.762, 3.805]], "N": [[3.758, 0.394, 9.866], [7.564, 7.298, 7.4], [0.192, 1.032, 1.392], [5.234, 0.296, 2.353]], "O": [[7.549, 3.472, 4.255], [3.57, 4.609, 7.915], [6.662, 3.869, 7.696], [1.701, 5.787, 3.302], [5.398, 2.113, 5.033], [5.907, 9.199, 8.663], [2.502, 9.736, 2.211], [7.759, 1.877, 6.396], [9.291, 5.464, 6.186], [4.114, 9.654, 5.336], [1.837, 2.006, 9.029], [5.934, 1.921, 9.527], [8.713, 6.451, 3.701], [8.42, 2.333, 9.267], [4.927, 7.074, 6.721], [9.761, 3.588, 1.254], [6.818, 4.303, 0.32], [0.306, 7.344, 7.889], [6.647, 8.181, 4.843], [2.716, 7.019, 8.869], [1.285, 9.256, 9.461], [6.841, 7.028, 0.065], [0.529, 2.633, 6.677], [7.7, 9.16, 2.053], [3.837, 4.799, 4.717], [3.02, 2.158, 5.765], [9.063, 5.164, 8.66], [7.398, 0.793, 3.99], [3.249, 2.249, 2.086], [3.728, 7.314, 3.393], [2.398, 0.024, 7.336], [1.113, 1.17, 4.08], [4.818, 1.22, 7.437], [0.315, 8.791, 2.984], [7.542, 1.882, 1.675], [6.324, 5.709, 2.35], [2.051, 4.717, 0.068], [2.21, 6.846, 5.552], [6.522, 5.652, 5.426], [8.393, 9.151, 9.166], [9.782, 9.89, 6.354], [0.622, 7.166, 0.64], [4.565, 5.693, 0.251]], "Si": [[7.153, 8.15, 8.86], [5.145, 0.659, 8.92], [7.087, 2.066, 4.961], [2.306, 0.468, 8.925], [6.125, 5.712, 0.728], [4.326, 1.166, 5.921], [9.014, 6.324, 7.542], [6.889, 0.564, 2.402], [0.979, 0.33, 2.71], [8.988, 2.197, 0.983], [3.258, 5.475, 9.261], [6.907, 3.172, 9.116], [1.23, 7.665, 9.157], [3.005, 6.141, 4.281], [6.419, 7.176, 6.097], [3.786, 0.727, 1.647]], "Ti": [[1.101, 1.045, 5.966], [7.366, 5.286, 3.814]]}}, "structure_relaxed_by_dft": {"cubic_cell_side_angstrom": 9.956, "positions_angstrom": {"Mg": [[9.32, 9.042, 0.948], [8.36, 8.506, 3.805], [3.61, 3.008, 3.941], [1.728, 2.885, 0.87], [2.249, 3.193, 7.463], [3.285, 8.196, 6.524], [8.711, 3.635, 7.013], [5.006, 4.915, 6.572], [8.625, 0.616, 7.719], [1.902, 7.605, 2.363], [0.123, 5.239, 0.402], [0.423, 6.127, 4.779], [4.987, 8.756, 3.805]], "N": [[3.752, 0.417, 9.853], [7.556, 7.272, 7.421], [0.191, 1.023, 1.377], [5.234, 0.311, 2.367]], "O": [[7.563, 3.479, 4.265], [3.545, 4.623, 7.897], [6.672, 3.864, 7.704], [1.701, 5.789, 3.306], [5.41, 2.118, 5.036], [5.896, 9.178, 8.673], [2.513, 9.714, 2.196], [7.778, 1.86, 6.391], [9.307, 5.444, 6.226], [4.113, 9.667, 5.316], [1.826, 2.006, 9.01], [5.963, 1.897, 9.52], [8.693, 6.429, 3.729], [8.437, 2.372, 9.273], [4.92, 7.084, 6.68], [9.763, 3.587, 1.293], [6.79, 4.297, 0.332], [0.301, 7.344, 7.892], [6.664, 8.213, 4.871], [2.703, 7.022, 8.876], [1.286, 9.268, 9.455], [6.843, 7.029, 0.086], [0.51, 2.597, 6.668], [7.699, 9.157, 2.069], [3.844, 4.809, 4.709], [3.04, 2.182, 5.775], [9.063, 5.177, 8.713], [7.409, 0.798, 3.987], [3.239, 2.246, 2.072], [3.727, 7.316, 3.399], [2.389, 0.019, 7.314], [1.165, 1.176, 4.054], [4.825, 1.196, 7.432], [0.32, 8.794, 2.987], [7.556, 1.879, 1.677], [6.287, 5.723, 2.355], [2.052, 4.723, 0.087], [2.213, 6.841, 5.542], [6.527, 5.674, 5.417], [8.38, 9.149, 9.175], [9.77, 9.882, 6.266], [0.612, 7.184, 0.644], [4.561, 5.7, 0.227]], "Si": [[7.145, 8.142, 8.873], [5.152, 0.65, 8.914], [7.096, 2.066, 4.962], [2.307, 0.473, 8.895], [6.109, 5.712, 0.732], [4.325, 1.177, 5.917], [9.018, 6.306, 7.569], [6.894, 0.567, 2.401], [0.988, 0.328, 2.692], [8.996, 2.2, 0.988], [3.244, 5.473, 9.253], [6.907, 3.17, 9.128], [1.226, 7.672, 9.161], [3.004, 6.143, 4.27], [6.426, 7.196, 6.105], [3.79, 0.729, 1.642]], "Ti": [[1.087, 1.039, 5.925], [7.333, 5.281, 3.815]]}}, "run_times": ["a learned potential's quench at 7 K/ps in LAMMPS, 4 melts to a run, 4 runs (399 to 402 atoms): 4,935 to 5,025 s each on 4 vCPUs (AMD EPYC).", "a learned potential's quench of 6 small cells in LAMMPS (78 atoms): 260 s on 4 vCPUs (AMD EPYC).", "r²SCAN relaxation, 6 runs (78 to 80 atoms): 37 to 82 s each on 16 vCPUs (AMD EPYC, Intel Xeon).", "r²SCAN single point, 6 runs (78 to 80 atoms): 6 to 18 s each on 16 vCPUs (AMD EPYC, Intel Xeon).", "HSE06 single point, 6 runs (78 to 80 atoms): 12 to 21 s each on 16 vCPUs (AMD EPYC)."]}